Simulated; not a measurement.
{"formula": "BaB2S6", "space_group": "Cmce", "property": "dielectric response", "method": {"name": "r²SCAN perturbation theory, at 0 K", "program": "dft", "known_error": "In our tests against measurements, in r²SCAN, electronic permittivities of main-group and closed-shell compounds were typically 4% too high (65 crystals), and static ones under 20 were 4% off (85, mostly measured at room temperature)."}, "notes": ["The indices and the reflectance, at normal incidence, hold well below the gap and above the vibrations, and the polarisability is by Clausius and Mossotti's relation. A single permittivity is a mean over directions, and the single index and the reflectance follow from the mean electronic permittivity. The principal indices are listed lowest first, and the birefringence is their spread.", "Tensors have x along a and y in the plane of a and b, and a Born tensor is that of the atom at its site's listed position, with a row for each direction of the field. An element's sites are numbered in the structure's order.", "The listed frequencies are harmonic, at Γ and transverse, with each degenerate set given once. Stability away from Γ wasn't calculated.", "The remaining notes are on the crystal's structure and ground state.", "The gap in r²SCAN is typically 20 to 30% too narrow, by our tests."], "values": {"static_permittivity": 10.1, "electronic_permittivity": 4.8, "ionic_permittivity": 5.3, "refractive_index": 2.19, "principal_refractive_indices": [2.041, 2.226, 2.297], "birefringence": 0.257, "reflectance_below_the_gap": 0.139, "electronic_polarisability_Å3_per_formula_unit": 25.8, "static_permittivity_tensor": [[11.0, 0, 0], [0, 8.55, 0], [0, 0, 10.8]], "electronic_permittivity_tensor": [[5.28, 0, 0], [0, 4.95, 0], [0, 0, 4.16]], "born_charges_e": [{"site": "Ba", "mean": 2.86, "tensor": [[3.2, 0, 0], [0, 3.28, -0.25], [0, 0.01, 2.09]]}, {"site": "B", "mean": 1.49, "tensor": [[2.06, 0, 0], [0, 1.73, -0.75], [0, 0.02, 0.69]]}, {"site": "S1", "mean": -1.37, "tensor": [[-1.73, 0, 0], [0, -1.24, -0.15], [0, 0.2, -1.14]]}, {"site": "S2", "mean": -0.78, "tensor": [[-0.97, 0.08, -0.19], [0.04, -1.06, -0.39], [-0.11, -0.13, -0.3]]}], "infrared_active_frequencies_cm-1": [25, 33, 42, 75, 94, 102, 103, 105, 110, 163, 230, 248, 252, 283, 287, 374, 626, 656, 659, 696, 703], "permittivity_that_each_adds": [0.26, 0.02, 1.79, 1.57, 0.0, 0.11, 0.66, 0.0, 0.32, 0.06, 0.04, 0.01, 0.0, 0.0, 0.04, 0.01, 0.22, 0.14, 0.0, 0.03, 0.02], "other_optical_frequencies_cm-1": [35, 74, 161, 163, 166, 168, 176, 184, 187, 234, 245, 247, 307, 313, 339, 342, 377, 418, 420, 492, 495, 497, 500, 615, 619, 626, 700, 706, 718, 721], "highest_polar_longitudinal_frequency_cm-1": 711}, "structure": {"cell": {"a": 10.687, "b": 7.316, "c": 9.906}, "sites": [["Ba", "4a", 0, 0, 0], ["B", "8d", 0.3857, 0, 0], ["S", "8f", 0, 0.091, 0.3649], ["S", "16g", 0.2115, 0.1872, 0.5855]], "relaxed_in": "r²SCAN", "starting_structure": "a guess, made by putting other elements into another crystal's structure, and relaxing or resizing it with learned potentials"}, "ground_state": {"method": "r²SCAN", "program": "dft", "energy_above_hull_meV_per_atom": 0, "magnetic_order": "none"}, "notes_on_the_results": {"notes": ["Of the 5.30 that the ions add to the mean permittivity, 1.79 comes from the vibration at 42 cm⁻¹ (kinetic energy 50% Ba and 47% S), 1.57 from that at 75 cm⁻¹ (59% Ba and 36% S) and 0.66 from that at 103 cm⁻¹ (62% S and 35% Ba). The lowest vibration that adds 0.1 or more is at 25 cm⁻¹ (54% S and 40% Ba), and adds 0.26. The polar vibrations' mean frequency, weighted by what each adds and taken over inverse squares, is 54 cm⁻¹.", "The lowest optical vibration's kinetic energy is 54% S and 40% Ba, and the highest one's 92% B.", "The structure's symmetry forbids piezoelectricity."]}, "run_times": {"this_property": ["r²SCAN DFPT Γ-point phonons, permittivity and Born charges with their ground state (18 atoms, 48 k-points, further k-points of its own for the field's response): 25 s on 16 vCPUs (AMD EPYC)."]}}